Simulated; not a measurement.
{"formula": "Ba3MgRh2O9", "space_group": "P6_3/mmc", "property": "altermagnetism and spin splitting", "method": {"name": "r²SCAN", "program": "dft", "known_error": "Its classing of a given order agreed with a second analysis for all 137 antiferromagnets in our tests, so it is as sure as the calculated order and structure."}, "notes": ["These values belong to the calculated collinear order, which may well not be the real one, and another order would have others.", "The remaining notes are on the crystal's structure and ground state.", "Without a U, r²SCAN can turn an insulating oxide or halide with moments into a metal.", "r²SCAN can give a metal moments that are too large, or that the real one lacks, and can choose the wrong order."], "caution": "The crystal's structure or ground state is in some doubt; see the notes after the results.", "values": {"is_altermagnet": false, "largest_spin_moment_within_a_sphere_μB": 0.8, "best_other_order_less_best_altermagnet_meV_per_magnetic_atom": -32}, "structure": {"cell": {"a": 5.755, "c": 14.186}, "sites": [["Ba", "2b", 0, 0, 0.25], ["Ba", "4f", "1/3", "2/3", 0.0879], ["Mg", "2a", 0, 0, 0], ["Rh", "4f", "1/3", "2/3", 0.6545], ["O", "6h", 0.5171, 0.0342, 0.25], ["O", "12k", 0.1711, 0.3422, 0.5822]], "relaxed_in": "r²SCAN", "starting_structure": "a guess, made by putting other elements into another crystal's structure, and relaxing or resizing it with learned potentials"}, "ground_state": {"method": "r²SCAN", "program": "dft", "energy_above_hull_meV_per_atom": 0, "magnetic_order": "antiferromagnetic", "kind_of_order_is_decided_in_this_method": false}, "notes_on_the_results": {"notes": ["In the calculated order, spins are parallel out to 2.71 Å, and opposed in 1/3 of the Rh–Rh pairs at 5.50 Å and in 2/3 at 5.76 Å. The real crystal's pattern can be another.", "It isn't an altermagnet, since a translation takes one spin's atoms to the other's, which makes the two spins' bands the same at every k-point. Of the orders that were searched, the best altermagnet lies 32 meV per Rh higher. That compares the best order of each sort on the structure and k-points of the search's rougher runs, and so leaves out what each gains by relaxing.", "The remaining notes are on the crystal's structure and ground state.", "The magnetic order is undecided, since the lowest states are too close to rank with confidence.", "In its magnetic order, a distortion shifts atoms by up to 0.02 Å, which is averaged out in the structure that is given.", "The ground state leaves out spin–orbit coupling, which is strong on Rh, and can change or remove the moments, and with them the order and any gap."]}}